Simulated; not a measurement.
{"formula": "Sr2Rh3Pt", "space_group": "R-3m", "property": "Bader charges", "method": {"name": "r²SCAN, with Bader's analysis of the density", "program": "our DFT code", "known_error": "In our tests on over 100 crystals, our DFT code's and VASP's mean charges of an element differed by 0.01 e in the median, and by about 0.3 e at most, in perchlorates, where our DFT code's match a calculation with all the electrons."}, "notes": ["A Bader charge is not an oxidation state: in a salt it's usually smaller, and in an alloy it also counts how the atoms share the space.", "Our own script averages the atoms' charges, and gives any maximum of the density on a bond between two like atoms of a non-metal or metalloid to those atoms.", "Electrons between the atoms, as in an electride, count as an atom's unless the density has a maximum there.", "The values leave out spin–orbit coupling."], "caution": "The crystal's structure or ground state is in some doubt; see the notes after the results.", "structure": {"cell": {"a": 5.437, "c": 13.454}, "sites": [["Sr", "6c", 0, 0, 0.3755], ["Rh", "9d", 0.5, 0, 0.5], ["Pt", "3a", 0, 0, 0]], "relaxed_in": "r²SCAN", "starting_structure": "a guess, made by putting other elements into another crystal's structure, and relaxing or resizing it with learned potentials"}, "values": {"mean_charges_e": {"Sr": 1.31, "Rh": -0.56, "Pt": -0.93}, "mean_basin_volumes_Å3": {"Sr": 16.5, "Rh": 19.8, "Pt": 22.3}}, "ground_state": {"method": "r²SCAN", "program": "our DFT code", "energy_above_hull_meV_per_atom": 0, "magnetic_order": "ferromagnetic", "kind_of_order_is_decided_in_this_method": false}, "notes_on_the_results": {"notes": ["The remaining notes are on the crystal's structure and ground state.", "The magnetic order is undecided, since the lowest states are too close to rank with confidence. DFT often gives a metal weak moments that the real one lacks, so this one's may not be real."]}, "run_times": {"this_property": ["Our DFT code, r²SCAN single point with Bader charges (6 atoms, 1,024 k-points, spin-polarised): 1.9 min on 4 vCPUs (AMD EPYC)."]}}